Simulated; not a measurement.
{"formula": "MgGe2O5", "space_group": "C2/c", "property": "surface energy and band edges", "of": {"face": "(0 1 0)", "termination": "2 O, with MgGe at 1.02 Å beneath it as cut"}, "method": {"name": "r²SCAN on a slab", "program": "dft"}, "notes": ["The cut isn't flat, but goes round some atoms.", "The cut breaks 15.1 Mg–O (2.03 to 2.16 Å) and 10.1 Ge–O (1.92 Å) bonds per nm², for the two new faces together.", "The slab is bare and stoichiometric. A learned potential (PET-OMat) chose its cut and starting positions, from which r²SCAN relaxed it.", "The remaining notes are on the crystal's structure and ground state.", "The gap in r²SCAN is typically 20 to 30% too narrow, by our tests."], "caution": "Some of these results are doubtful; see the notes after them.", "values": {"surface_energy_J_per_m2": null, "ionisation_energy_eV": null, "electron_affinity_eV": null}, "structure": {"cell": {"a": 6.306, "b": 8.529, "c": 6.874, "beta": 113.87}, "sites": [["Mg", "4e", 0, 0.3217, 0.25], ["Ge", "4a", 0, 0, 0], ["Ge", "4e", 0, 0.6817, 0.25], ["O", "4e", 0, 0.0837, 0.25], ["O", "8f", 0.1262, 0.2007, 0.6181], ["O", "8f", 0.1867, 0.4492, 0.9331]], "relaxed_in": "r²SCAN", "starting_structure": "a guess, made by putting other elements into another crystal's structure, and relaxing or resizing it with learned potentials", "slab": {"atoms": 48, "thickness_A": 12.8, "surface_cell": {"a": 6.87, "b": 6.31, "gamma": 66.1}}}, "ground_state": {"method": "r²SCAN", "program": "dft", "energy_above_hull_meV_per_atom": 90, "magnetic_order": "none"}, "notes_on_the_results": {"notes": ["More than 3.5 Å below the face, neighbouring atoms move 0.7 Å against each other as the slab relaxes, so it may no longer be a piece of this crystal. So its figures are unreliable, and none is given as a value.", "The remaining notes are on the crystal's structure and ground state.", "Another structure of this formula, one built by analogy in space group P-1, lies 56 meV per atom below the crystal."], "on_the_method": {"known_error": "None applies, since it gives no value."}}, "run_times": {"this_property": ["The learned potential PET-OMat, first guess at the structure, which DFT may not use (16 atoms): 13 s on 4 vCPUs (AMD EPYC).", "The learned potential PET-OMat, screening and relaxations of candidate slabs, 4 runs: from 2.1 min (at most 128 atoms, 1 face) to 14 min (at most 128 atoms, 13 faces) on 16 vCPUs (AMD EPYC), summing to 25 min.", "r²SCAN relaxation in a fixed cell, 5 runs (cell with vacuum): from 24 s (48 atoms, 9 k-points, 9 steps) to 61 s (80 atoms, 12 k-points, 9 steps) on 16 vCPUs, summing to 3.5 min.", "r²SCAN single point, 6 runs (cell with vacuum): from 12 s to 32 s (both of those: 48 atoms, 12 k-points) on 16 vCPUs, summing to 2.3 min.", "r²SCAN single point, 4 runs: from 13 s (16 atoms, 81 k-points) to 31 s (64 atoms, 4 k-points, cell with vacuum) on 4 vCPUs (Intel Xeon), summing to 73 s.", "r²SCAN single point with band energies, 2 runs (cell with vacuum): 80 s (80 atoms, 12 k-points, bands at 29 k-points) and 85 s (96 atoms, 9 k-points, bands at 16 k-points) on 16 vCPUs (Intel Xeon).", "r²SCAN single point with band energies, 2 runs (16 atoms, bands at 1 k-point): 8 s (30 k-points) and 10 s (45 k-points) on 4 vCPUs (Intel Xeon).", "HSE06 single point with band energies (16 atoms, 30 k-points, bands at 1 k-point): 11 s on 16 vCPUs (Intel Xeon).", "HSE06 single point, 2 runs (cell with vacuum): 67 s (64 atoms, 4 k-points) and 81 s (48 atoms, 6 k-points) on 16 vCPUs (Intel Xeon).", "Together these used 9.7 vCPU-hours.", "These runs were for 3 cuts of its faces together."]}}